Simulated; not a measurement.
{"series": "Al clusters on Ta(110)", "what_changes": "the number of atoms", "about": "These values are gathered from the members' own records, and the series may have further members that aren't given here. A pair of members is compared in the methods that have both. The methods disagree on it if two put it in opposite orders, each by more than any stated margin, and it's otherwise too close to tell if one is within that margin. Signs are counted likewise. A percentage is null where the mean size is within the margin. Agreement between methods doesn't show that they're right.", "quantities": [{"quantity": "binding of the last atom, against a lone adatom, in eV", "methods_and_checks": ["Slab DFT in our DFT code, on the lowest flat and heaped clusters that a search with learned potentials and DFT found. Each semilocal method relaxed those, and any hybrid's or VASP's values are single points. A positive binding is a gain. One that breaks or much stretches a bond of the slab counts as reacted, and is used only where no other was found, or where most clusters react. A cluster is heaped if an atom sits on top of others, or stands over 1.2 Å above one and clearly further from the slab, so an upright one counts. Any other is called flat, and can be tilted, puckered or even three-dimensional. Either may be a saddle. This method missed our own marks against measurements. In r²SCAN+rVV10, dimers' binding on metals had a median error of 47% (0.09 eV; always guessing the measured median gives 34%), too strong in 6 of 14, with the right sign in 10 of 11 changes over 0.1 eV. Lone atoms' binding, nearly all on metals, had a median error of 26% (0.53 eV; always guessing the measured median gives 15%), too strong in 21 of 26, with the right sign in 48 of 62 changes over 0.1 eV. Whether the flat cluster of six is the lower gave the observed wetting in 50 of 59 pairs, and wrongly said 'wets' in 9 and 'does not wet' in 0, while guessing that metals alone are wetted gets 50. No nitride, silica or passivated face was among these. The search can miss a form's lowest cluster, and the slab, its mesh or a sheet's cell can be too small. A search of twice the effort from another seed, on 25 random pairs whose surface mostly stays intact, ended over 0.1 eV lower for 8 of 129 structures and as much higher for 1 (by at most 1.2 eV, or 11% of that one's binding against free atoms). It found 6 forms that the first hadn't, and missed 3. With a denser mesh (and a metal one layer thicker) or a wider sheet, the binding per atom of 12 clusters of four against free atoms moved by at most 0.09 eV (2%). Heaped less flat moved by at most 0.11 eV (10% of its mean size), but for one case whose new search missed the lowest heap, by 2.0 eV."], "members": [{"member": "2 atoms", "r²SCAN+rVV10": 0.33, "RPBE": 0.32, "PBEsol": 0.36}, {"member": "3 atoms", "r²SCAN+rVV10": 0.38, "RPBE": 0.37, "PBEsol": 0.47}, {"member": "4 atoms", "r²SCAN+rVV10": 0.56, "RPBE": 0.52, "PBEsol": 0.58}, {"member": "5 atoms", "r²SCAN+rVV10": 0.44, "RPBE": 0.42, "PBEsol": 0.52}, {"member": "6 atoms", "r²SCAN+rVV10": 0.49, "RPBE": 0.43, "PBEsol": 0.54}], "agreement": {"margin": 0.05, "all methods": {"on_each_member's_sign": {"agree": 5, "disagree": 0}, "on_each_pair's_order": {"agree": 6, "disagree": 0, "too_close_to_tell": 4}}, "RPBE against r²SCAN+rVV10": {"on_each_member's_sign": {"agree": 5, "disagree": 0}, "on_each_pair's_order": {"agree": 7, "disagree": 0, "too_close_to_tell": 3}, "mean_difference": -0.028, "mean_absolute_difference_as_percent_of_the_mean_size": 6.4, "mean_absolute_difference_in_changes_between_members_as_percent_of_their_mean_size": 22.8}, "PBEsol against r²SCAN+rVV10": {"on_each_member's_sign": {"agree": 5, "disagree": 0}, "on_each_pair's_order": {"agree": 6, "disagree": 0, "too_close_to_tell": 4}, "mean_difference": 0.054, "mean_absolute_difference_as_percent_of_the_mean_size": 12.3, "mean_absolute_difference_in_changes_between_members_as_percent_of_their_mean_size": 33.3}}}, {"quantity": "energy per atom over the bulk metal, in eV", "methods_and_checks": ["Slab DFT in our DFT code, on the lowest flat and heaped clusters that a search with learned potentials and DFT found. Each semilocal method relaxed those, and any hybrid's or VASP's values are single points. A positive binding is a gain. One that breaks or much stretches a bond of the slab counts as reacted, and is used only where no other was found, or where most clusters react. A cluster is heaped if an atom sits on top of others, or stands over 1.2 Å above one and clearly further from the slab, so an upright one counts. Any other is called flat, and can be tilted, puckered or even three-dimensional. Either may be a saddle. This method missed our own marks against measurements. In r²SCAN+rVV10, dimers' binding on metals had a median error of 47% (0.09 eV; always guessing the measured median gives 34%), too strong in 6 of 14, with the right sign in 10 of 11 changes over 0.1 eV. Lone atoms' binding, nearly all on metals, had a median error of 26% (0.53 eV; always guessing the measured median gives 15%), too strong in 21 of 26, with the right sign in 48 of 62 changes over 0.1 eV. Whether the flat cluster of six is the lower gave the observed wetting in 50 of 59 pairs, and wrongly said 'wets' in 9 and 'does not wet' in 0, while guessing that metals alone are wetted gets 50. No nitride, silica or passivated face was among these. The search can miss a form's lowest cluster, and the slab, its mesh or a sheet's cell can be too small. A search of twice the effort from another seed, on 25 random pairs whose surface mostly stays intact, ended over 0.1 eV lower for 8 of 129 structures and as much higher for 1 (by at most 1.2 eV, or 11% of that one's binding against free atoms). It found 6 forms that the first hadn't, and missed 3. With a denser mesh (and a metal one layer thicker) or a wider sheet, the binding per atom of 12 clusters of four against free atoms moved by at most 0.09 eV (2%). Heaped less flat moved by at most 0.11 eV (10% of its mean size), but for one case whose new search missed the lowest heap, by 2.0 eV."], "members": [{"member": "2 atoms", "r²SCAN+rVV10": -0.4, "RPBE": -0.3, "PBEsol": -0.26}, {"member": "3 atoms", "r²SCAN+rVV10": -0.47, "RPBE": -0.37, "PBEsol": -0.35}, {"member": "4 atoms", "r²SCAN+rVV10": -0.55, "RPBE": -0.44, "PBEsol": -0.43}, {"member": "5 atoms", "r²SCAN+rVV10": -0.57, "RPBE": -0.47, "PBEsol": -0.46}, {"member": "6 atoms", "r²SCAN+rVV10": -0.6, "RPBE": -0.48, "PBEsol": -0.49}], "agreement": {"margin": 0.04, "all methods": {"on_each_member's_sign": {"agree": 5, "disagree": 0}, "on_each_pair's_order": {"agree": 7, "disagree": 0, "too_close_to_tell": 3}}, "RPBE against r²SCAN+rVV10": {"on_each_member's_sign": {"agree": 5, "disagree": 0}, "on_each_pair's_order": {"agree": 7, "disagree": 0, "too_close_to_tell": 3}, "mean_difference": 0.106, "mean_absolute_difference_as_percent_of_the_mean_size": 20.5, "mean_absolute_difference_in_changes_between_members_as_percent_of_their_mean_size": 10.0}, "PBEsol against r²SCAN+rVV10": {"on_each_member's_sign": {"agree": 5, "disagree": 0}, "on_each_pair's_order": {"agree": 8, "disagree": 0, "too_close_to_tell": 2}, "mean_difference": 0.12, "mean_absolute_difference_as_percent_of_the_mean_size": 23.2, "mean_absolute_difference_in_changes_between_members_as_percent_of_their_mean_size": 14.0}}}, {"quantity": "heaped less flat, for the whole cluster (positive if flat is lower), in eV", "methods_and_checks": ["Slab DFT in our DFT code, on the lowest flat and heaped clusters that a search with learned potentials and DFT found. Each semilocal method relaxed those, and any hybrid's or VASP's values are single points. A positive binding is a gain. One that breaks or much stretches a bond of the slab counts as reacted, and is used only where no other was found, or where most clusters react. A cluster is heaped if an atom sits on top of others, or stands over 1.2 Å above one and clearly further from the slab, so an upright one counts. Any other is called flat, and can be tilted, puckered or even three-dimensional. Either may be a saddle. This method missed our own marks against measurements. In r²SCAN+rVV10, dimers' binding on metals had a median error of 47% (0.09 eV; always guessing the measured median gives 34%), too strong in 6 of 14, with the right sign in 10 of 11 changes over 0.1 eV. Lone atoms' binding, nearly all on metals, had a median error of 26% (0.53 eV; always guessing the measured median gives 15%), too strong in 21 of 26, with the right sign in 48 of 62 changes over 0.1 eV. Whether the flat cluster of six is the lower gave the observed wetting in 50 of 59 pairs, and wrongly said 'wets' in 9 and 'does not wet' in 0, while guessing that metals alone are wetted gets 50. No nitride, silica or passivated face was among these. The search can miss a form's lowest cluster, and the slab, its mesh or a sheet's cell can be too small. A search of twice the effort from another seed, on 25 random pairs whose surface mostly stays intact, ended over 0.1 eV lower for 8 of 129 structures and as much higher for 1 (by at most 1.2 eV, or 11% of that one's binding against free atoms). It found 6 forms that the first hadn't, and missed 3. With a denser mesh (and a metal one layer thicker) or a wider sheet, the binding per atom of 12 clusters of four against free atoms moved by at most 0.09 eV (2%). Heaped less flat moved by at most 0.11 eV (10% of its mean size), but for one case whose new search missed the lowest heap, by 2.0 eV."], "members": [{"member": "5 atoms", "r²SCAN+rVV10": 0.49, "RPBE": 0.31, "PBEsol": 0.48}, {"member": "6 atoms", "r²SCAN+rVV10": 0.33, "RPBE": 0.21, "PBEsol": 0.37}], "agreement": {"margin": 0.05, "all methods": {"on_each_member's_sign": {"agree": 2, "disagree": 0}, "on_each_pair's_order": {"agree": 1, "disagree": 0}}, "RPBE against r²SCAN+rVV10": {"on_each_member's_sign": {"agree": 2, "disagree": 0}, "on_each_pair's_order": {"agree": 1, "disagree": 0}, "mean_difference": -0.15, "mean_absolute_difference_as_percent_of_the_mean_size": 36.6, "mean_absolute_difference_in_changes_between_members_as_percent_of_their_mean_size": 37.5}, "PBEsol against r²SCAN+rVV10": {"on_each_member's_sign": {"agree": 2, "disagree": 0}, "on_each_pair's_order": {"agree": 1, "disagree": 0}, "mean_difference": 0.015, "mean_absolute_difference_as_percent_of_the_mean_size": 6.1, "mean_absolute_difference_in_changes_between_members_as_percent_of_their_mean_size": 31.2}}}]}